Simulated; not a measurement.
{"title": "Ordered monolayers of R–SH (R = 1H,1H,2H,2H-perfluorodecyl) on bare Ni(111)", "method": "Plane-wave PAW DFT in VASP 6.6.1, at 0 K with no vibrations. rev-vdW-DF2 relaxed the structures, and r²SCAN+rVV10, optB88-vdW and BEEF-vdW are single points on those. The three vdW-DFs use VASP's recommended PAW datasets at 500 eV, and r²SCAN+rVV10 harder ones at 600 eV. The single points have real-space projectors, a dipole correction and on a metal a finer mesh of k-points than the relaxations. Smearing is Gaussian, of 0.15 eV on a metal and otherwise 0.03, and energies are extrapolated to none. At each density, rigid molecules with extended chains were packed from random starts, the learned potential PET-MAD-S with D3 relaxed and varied the best of those, and DFT relaxed the lowest few. The free molecule is the lowest of up to four conformers, with its chain extended. The face is a ferromagnet, with collinear spins.", "known_errors": "This kind of calculation missed our marks against measured monolayers, each of which was compared at its measured density, or else at the one with the lowest energy per molecule. For 33 layers the change of work function was off by 0.5 to 0.6 eV (69 to 87%, by the functional), mostly too negative, which is about as poor as guessing one value. Only 8 of those were measured from a clean face, and there rev-vdW-DF2 was off by 0.4 eV (56%). The tilts of 22 were off by 23° (109%), mostly too large. The thicknesses of 13 were off by 18%, and the densities of 18 by 19%, both mostly too small. The energies are unchecked. A second, harder search of 55 random layers found a packing over 0.1 eV lower for 3 of them, by up to 0.3 eV (16%). It moved their changes of work function, which depend strongly on the packing, by about 0.14 eV (12%) on average, and by up to 1.6 eV. Finer k-points moved 16 layers' energies by at most 0.02 eV (0.3% on average). The layer is a perfect crystal with at most three molecules in its cell, on a flat face. So small a cell can space the heads unevenly, which overstates a layer's crowding. A real layer has disordered chains, domains and pinholes, and may rebuild the face, as thiolates do on Cu, Ag and Au by binding adatoms. The search started from the stated form of the head, with acidic protons free to move, so another form may be lower. No barrier to forming the layer, or to its falling apart, was calculated. The energies leave out the entropy that a gas loses on binding, and any solvent, so they don't by themselves say which density forms. ", "face": {"name": "bare Ni(111)", "made": "The slab was cut from the bulk crystal, with 4 atomic layers. The lowest 2 are held at the bulk's places. It keeps the lattice constants of r²SCAN+rVV10, and was relaxed again in each layer's own cell."}, "molecule": {"formula": "C₁₀H₅F₁₇S", "smiles": "SCCC(F)(F)C(F)(F)C(F)(F)C(F)(F)C(F)(F)C(F)(F)C(F)(F)C(F)(F)F", "R": "1H,1H,2H,2H-perfluorodecyl"}, "equation": "R–SH → RS* + ½ H₂", "notation": "* marks what is on the face, and a negative energy is downhill from the clean face and the gas. A tilt is from the face's normal, and the thickness runs from the clean face's highest atom to each molecule's highest, both other than H, and is averaged over the cell's molecules. The change of work function is that of the vacuum level over the face, against that under the slab. The change of moment is the whole cell's spin less the clean slab's, and is uncertain by about 0.2 μB, a third of a thiolate's.", "layers": [{"molecules_per_nm²": 3.21, "area_per_molecule_Å²": 31.2, "molecules_in_the_cell": 1, "k_points": "7×9, and 5×6 in r²SCAN+rVV10", "energy_of_the_equation_per_molecule_eV": {"rev-vdW-DF2": -2.42, "r²SCAN+rVV10": -2.77, "optB88-vdW": -2.91, "BEEF-vdW": -2.12}, "energy_per_area_in_rev-vdW-DF2_eV_per_nm²": -7.8, "change_of_work_function_eV": {"rev-vdW-DF2": -0.05, "r²SCAN+rVV10": 0.06, "optB88-vdW": -0.01, "BEEF-vdW": 0.12}, "change_of_moment_per_molecule_μB": {"rev-vdW-DF2": -0.6, "r²SCAN+rVV10": -0.2, "optB88-vdW": -0.6, "BEEF-vdW": -0.5}, "work_function_of_the_clean_slab_eV": {"rev-vdW-DF2": 5.38, "r²SCAN+rVV10": 5.02, "optB88-vdW": 5.38, "BEEF-vdW": 5.28}, "tilt_of_each_tail_degrees": [43], "thickness_Å": 12.3, "gauche_bonds_within_the_cell's_tails": 0, "each_molecule's_bonds_to_the_face_Å": ["S–Ni 2.16, S–Ni 2.16, S–Ni 2.60"], "packings_relaxed_with_the_potential": 64, "DFT's_other_packings_above_it_eV_per_molecule": [0.03, 0.04]}, {"molecules_per_nm²": 2.75, "area_per_molecule_Å²": 36.4, "molecules_in_the_cell": 1, "k_points": "7×7, and 5×5 in r²SCAN+rVV10", "energy_of_the_equation_per_molecule_eV": {"rev-vdW-DF2": -2.35, "r²SCAN+rVV10": -2.56, "optB88-vdW": -2.75, "BEEF-vdW": -2.12}, "energy_per_area_in_rev-vdW-DF2_eV_per_nm²": -6.5, "change_of_work_function_eV": {"rev-vdW-DF2": -0.06, "r²SCAN+rVV10": 0.03, "optB88-vdW": -0.02, "BEEF-vdW": 0.11}, "change_of_moment_per_molecule_μB": {"rev-vdW-DF2": -0.5, "r²SCAN+rVV10": -0.3, "optB88-vdW": -0.6, "BEEF-vdW": -0.4}, "work_function_of_the_clean_slab_eV": {"rev-vdW-DF2": 5.36, "r²SCAN+rVV10": 5.01, "optB88-vdW": 5.38, "BEEF-vdW": 5.28}, "tilt_of_each_tail_degrees": [47], "thickness_Å": 11.9, "gauche_bonds_within_the_cell's_tails": 0, "each_molecule's_bonds_to_the_face_Å": ["S–Ni 2.15, S–Ni 2.17, S–Ni 2.44"], "packings_relaxed_with_the_potential": 55, "DFT's_other_packings_above_it_eV_per_molecule": [0.05, 0.09]}, {"molecules_per_nm²": 2.4, "area_per_molecule_Å²": 41.6, "molecules_in_the_cell": 1, "k_points": "7×7, and 5×5 in r²SCAN+rVV10", "energy_of_the_equation_per_molecule_eV": {"rev-vdW-DF2": -2.39, "r²SCAN+rVV10": -2.66, "optB88-vdW": -2.78, "BEEF-vdW": -2.09}, "energy_per_area_in_rev-vdW-DF2_eV_per_nm²": -5.7, "change_of_work_function_eV": {"rev-vdW-DF2": -0.34, "r²SCAN+rVV10": -0.25, "optB88-vdW": -0.29, "BEEF-vdW": -0.18}, "change_of_moment_per_molecule_μB": {"rev-vdW-DF2": -0.7, "r²SCAN+rVV10": -0.3, "optB88-vdW": -0.7, "BEEF-vdW": -0.7}, "work_function_of_the_clean_slab_eV": {"rev-vdW-DF2": 5.37, "r²SCAN+rVV10": 5.01, "optB88-vdW": 5.39, "BEEF-vdW": 5.27}, "tilt_of_each_tail_degrees": [56], "thickness_Å": 10.4, "gauche_bonds_within_the_cell's_tails": 0, "each_molecule's_bonds_to_the_face_Å": ["S–Ni 2.15, S–Ni 2.19, S–Ni 2.20"], "packings_relaxed_with_the_potential": 78, "DFT's_other_packings_above_it_eV_per_molecule": [0.01, 0.02]}], "between_the_densities": {"molecules_per_nm²_with_the_lowest_energy_per_molecule": {"rev-vdW-DF2": 3.21, "r²SCAN+rVV10": 3.21, "optB88-vdW": 3.21, "BEEF-vdW": 2.75}, "one_density_is_within_0.05_eV_of_the_lowest_in_every_method": true, "energy_of_each_added_molecule_eV": {"from 2.40 to 2.75 per nm²": {"rev-vdW-DF2": -2.1, "r²SCAN+rVV10": -1.9, "optB88-vdW": -2.5, "BEEF-vdW": -2.3}, "from 2.75 to 3.21 per nm²": {"rev-vdW-DF2": -2.8, "r²SCAN+rVV10": -4.0, "optB88-vdW": -3.8, "BEEF-vdW": -2.1}}, "note": "An added molecule's energy is a small difference between two layers, which magnifies their errors several times."}, "structure_of_one_layer": {"molecules_per_nm²": 3.21, "cell_Å": [[-1.225, 6.366, 0.0], [-4.901, 0.0, 0.0], [0.0, 0.0, 42.0]], "atoms_Å": ["Ni -4.90 1.41 1.00 held", "Ni -3.68 0.71 3.00 held", "Ni -3.68 6.37 5.04", "Ni -2.44 5.65 7.00", "Ni -1.23 3.54 1.00 held", "Ni -4.90 2.83 3.00 held", "Ni -3.67 2.12 5.02", "Ni -2.45 1.38 7.10", "Ni -2.45 5.66 1.00 held", "Ni -1.23 4.95 3.00 held", "Ni -4.90 4.24 5.03", "Ni -3.67 3.55 7.01", "Ni -2.45 1.41 1.00 held", "Ni -1.23 0.71 3.00 held", "Ni -6.12 6.36 5.00", "Ni -4.89 5.65 7.02", "Ni -3.68 3.54 1.00 held", "Ni -2.45 2.83 3.00 held", "Ni -1.23 2.12 5.03", "Ni -4.89 1.39 6.99", "Ni -4.90 5.66 1.00 held", "Ni -3.68 4.95 3.00 held", "Ni -2.45 4.24 5.02", "Ni -1.18 3.55 7.11", "S -6.97 2.61 8.84", "C -5.76 1.76 9.98", "C -6.46 0.60 10.67", "C -5.52 -0.14 11.61", "F -4.88 0.75 12.44", "F -4.53 -0.80 10.89", "C -6.26 -1.19 12.50", "F -6.81 -2.13 11.65", "F -7.27 -0.53 13.14", "C -5.41 -1.94 13.58", "F -4.41 -2.62 12.93", "F -4.86 -1.01 14.41", "C -6.20 -2.97 14.46", "F -6.70 -3.94 13.63", "F -7.23 -2.31 15.07", "C -5.35 -3.68 15.59", "F -4.34 -4.37 14.98", "F -4.84 -2.72 16.40", "C -6.16 -4.69 16.48", "F -7.16 -4.01 17.11", "F -6.68 -5.66 15.68", "C -5.31 -5.40 17.60", "F -4.77 -4.46 18.42", "F -4.30 -6.11 17.00", "C -6.09 -6.41 18.50", "F -6.64 -7.40 17.77", "F -5.21 -6.96 19.37", "F -7.06 -5.79 19.21", "H -5.44 2.54 10.69", "H -4.88 1.43 9.40", "H -6.84 -0.13 9.92", "H -7.32 0.96 11.25"]}, "run_times": ["rev-vdW-DF2 relaxation of a molecule in VASP, with the learned potential PET-MAD-S choosing the steps, 2 runs (33 atoms): 560 to 885 s each on 32 vCPUs (AMD EPYC).", "single points of a molecule in VASP, in rev-vdW-DF2, optB88-vdW, BEEF-vdW (33 atoms): 979 s on 32 vCPUs (AMD EPYC).", "single points of a molecule in VASP, in r²SCAN+rVV10 (33 atoms): 434 s on 32 vCPUs (AMD EPYC).", "rev-vdW-DF2 relaxation of a molecule in VASP, with the learned potential PET-MAD-S choosing the steps (2 atoms): 160 s on 8 vCPUs (AMD EPYC).", "single points of a molecule in VASP, in rev-vdW-DF2, optB88-vdW, BEEF-vdW (2 atoms): 206 s on 8 vCPUs (AMD EPYC).", "single points of a molecule in VASP, in r²SCAN+rVV10 (2 atoms): 183 s on 8 vCPUs (AMD EPYC).", "search over packings with the learned potential PET-MAD-S and D3, 3 runs (56 to 64 atoms): 337 to 436 s each on 16 vCPUs (AMD EPYC, Intel Xeon).", "rev-vdW-DF2 relaxation in VASP, with the learned potential PET-MAD-S choosing the steps, 9 runs (56 to 64 atoms): 3,493 to 25,832 s each on 32 vCPUs (AMD EPYC, Intel Xeon).", "rev-vdW-DF2 relaxation in VASP, with the learned potential PET-MAD-S choosing the steps, 8 runs (24 to 32 atoms): 1,842 to 4,325 s each on 16 vCPUs (AMD EPYC).", "single points in VASP, in rev-vdW-DF2, optB88-vdW, BEEF-vdW, with spin, 10 runs (24 to 64 atoms): 3,280 to 11,197 s each on 32 vCPUs (AMD EPYC, Intel Xeon).", "single points in VASP, in r²SCAN+rVV10, with spin, 6 runs (24 to 64 atoms): 6,404 to 20,179 s each on 32 vCPUs (AMD EPYC)."]}